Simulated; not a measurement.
{"material": "Fm-3m Ir(100) on Fm-3m PbS(100)", "family": "metals on semiconductors and insulators", "design": {"substrate": "PbS", "film": "Ir", "fit": 1}, "method": "One abrupt interface between two stoichiometric slabs in vacuum, at 0 K, with the film strained to the substrate. Indices are on the axes of each space group's standard setting. Each crystal was relaxed beforehand in r²SCAN+rVV10 in VASP. The learned potential PET-MAD ranked its faces and endings, and with D3 chose the arrangement, and but for magnetic metals and some other magnets set the film's thinning and inner displacements and each slab's far face, which DFT holds as they are. r²SCAN+rVV10 in our DFT code (PAW, 480 eV, dipole correction) relaxed up to 6 Å on each side of the interface, and the same atoms of each slab alone, for up to three pairs of endings. The values are those of the pair with the highest work of separation less the cost of its two cuts, which is the potential's less what the bare slabs gain in DFT. Band edges are those of the unstrained bulk crystals in HSE06, plus any spin–orbit shift, lined up by the atoms' potentials in each slab's middle, and followed to the interface along any field there. The spin–orbit shifts of PbS are HSE06's own, on that build. They're how far the whole zone's edges move, against the mean potential, when the coupling is turned on.", "check_against_measurements": {"summary": "The barriers were compared with published measurements on 249 pairs, whatever face was measured and with a pair's two barriers related by its measured gap, and were 0.45 eV off for electrons and 0.53 for holes (root mean square), with the largest misses on wide gaps. Their differences between two substrates under one metal beat predicting none, though for electrons only narrowly without the gaps of over 5 eV, but those between two metals on one substrate didn't: they were 0.44 eV off against 0.38, though 70% of those measured at 0.2 eV or more had the right sign. The works were compared with those of 62 pairs, mostly from liquid drops on ceramics or glass and then raised by 28% (the median by which the solid metals' calculated surface energies exceed their liquids' measured surface tensions), and were 0.76 J/m² too high on average, most of all on nitrides, SiC and diamond, and their differences were worse than predicting none (1.04 against 0.54 J/m²). The dipole is unchecked. Where two metals' barriers were calculated to differ by 0.65 eV or more, the measured difference was typically a third of that, so a ranking of metals is the calculation's, and may not hold in real contacts. The 25 electron barriers that were calculated at 0.6 eV or less, with 1.5 eV or more for holes, were 0.5 eV too low on average. About a fifth of the library was added after this comparison: most of its magnets, ordered alloys and semimetals, every crystal of over 24 atoms, and those with Pr, Nd or a noble gas. Eleven electron barriers with those metals, seven of them Cr's, were then 0.77 eV off, or 0.43 without Cr on BN, which was 2.2 eV too low. Three more were stopped unfinished.", "properties": {"electron barrier": {"bar": "missed, with an error in a change of substrate of 0.63 eV, against a bar of 0.40 and 1.31 for predicting no change", "least_change_taken_as_resolved": "0.65 eV"}, "hole barrier": {"bar": "missed, with an error in a change of substrate of 0.80 eV, against a bar of 0.40 and 1.71 for predicting no change", "least_change_taken_as_resolved": "0.8 eV"}}, "failed": {"a barrier's change between two metals on one substrate": "an error of 0.44 eV, against a bar of 0.40 and 0.38 for predicting no change", "work of separation": "an error in a change of 1.04 J/m², against a bar of 0.45 and 0.54 for predicting no change"}}, "known_limit": "Against measurements of liquid metals on crystals with a gap, this method's works of separation did worse than predicting no change. They are those of ideal, clean faces, and can be many times the measured ones, above all on diamond, SiC and nitrides. Our DFT code often warns that a k-mesh, which is shifted off Γ, lacks the crystal's symmetry. For 107 bulk crystals with that warning, the HSE06 gaps were within 0.1 eV of VASP's. Its effect on the slabs is untested.", "warnings": ["Nothing tests how far the two crystals would react in time, or whether this interface could be grown. Other faces, endings or oxygen contents can give very different values."], "caution": "Some of these results are doubtful; see the notes after them.", "substrate": {"formula": "PbS", "space_group": "Fm-3m", "lattice_lengths_A": [5.944, 5.944, 5.944], "face": "(100)", "cells_in_the_ending": 1, "outer_planes_before_relaxing": "PbS, PbS at 3.0 Å", "on_the_relaxed_bare_face": "each element's outermost atom lies at a depth of 0.0 Å for Pb and 0.0 Å for S", "hse06_gap_eV": 0.3, "r2scan_rvv10_gap_without_spin_orbit_coupling_eV": 0.59, "spin_orbit_coupling_included": true, "bare_ionisation_energy_eV": 4.4, "bare_electron_affinity_eV": 4.1}, "film": {"formula": "Ir", "space_group": "Fm-3m", "lattice_lengths_A": [3.833, 3.833, 3.833], "face": "(100)", "cells_in_the_ending": 1, "outer_planes_before_relaxing": "Ir, Ir at 1.9 Å", "note": "The lattice lengths are the unstrained crystal's, and the bare levels the strained film's.", "bare_work_function_eV": 5.75}, "fit": "5 cells of Ir(100) on 2 of PbS(100), with [031] along [001], in 35.3 Å² and 67 atoms; the film is strained by −1.9% and −1.9% in the plane and +1.5% along its normal", "values": {"electron_barrier_eV": null, "hole_barrier_eV": null, "work_of_separation_J_per_m2": 2.3, "shortest_distance_across_A": 2.37, "interface_dipole_eV": null}, "standard_errors": {"electron_barrier_eV": null, "hole_barrier_eV": null, "interface_dipole_eV": null}, "definitions": {"electron_barrier_eV": "The substrate's conduction edge less the Fermi level.", "hole_barrier_eV": "The Fermi level less the substrate's valence edge.", "work_of_separation_J_per_m2": "The energy to part the interface into two relaxed slabs, with the film still strained.", "shortest_distance_across_A": "The shortest distance between an atom of the substrate and one of the film.", "interface_dipole_eV": "How far joining raises the film's levels against the substrate's, from where a common vacuum level puts them.", "standard_errors": "Rough allowances for tied endings, a field in a slab, charge in r²SCAN's bands or a semimetal's gap on the k-mesh. They aren't statistical, and leave out the method's own error."}, "search": ["the learned potential PET-MAD, with D3's dispersion, relaxed 32 placings, and has a work of separation of 2.07 J/m² for this one", "PbS ends, before relaxing and in one cell of its face, in PbS, PbS at 3.0 Å"], "other_endings": [], "bonding": "shortest distance across 2.37 Å (Ir–S, the film's atom first); contacts within 1.17 times their covalent radii and 0.7 Å of both atoms' shortest: Ir–S 11.3 per nm² at 2.37–2.38 Å, Ir–Pb 14.2 per nm² at 2.69–2.99 Å", "structure": {"cell_A": [[4.203, 4.203, 0.0], [-4.203, 4.203, 0.0], [0.0, 0.0, 48.0]], "symbols": "Pb S Pb S Pb S Pb S Pb S Pb S Pb S Pb S Pb S Pb S Pb S Pb S Pb S Pb S Pb S Pb S Ir Ir Ir Ir Ir Ir Ir Ir Ir Ir Ir Ir Ir Ir Ir Ir Ir Ir Ir Ir Ir Ir Ir Ir Ir Ir Ir Ir Ir Ir Ir Ir Ir Ir Ir", "substrate_atoms": 32, "positions_from_the_learned_potential_A": [[-2.1, 6.31, 6.61], [0.01, 0.01, 6.65], [-4.2, 4.2, 9.43], [-2.1, 6.3, 9.38], [2.1, 2.1, 12.54], [0.0, 0.0, 12.54], [0.0, 0.0, 15.51], [2.1, 2.1, 15.51], [2.1, 2.1, 18.48], [0.0, 0.0, 18.48], [0.0, 0.0, 21.45], [-2.1, 6.3, 21.45], [-2.06, 6.33, 24.3], [-0.0, 8.31, 24.27], [0.05, 2.07, 27.26], [2.16, 4.16, 27.83], [-2.1, 2.1, 6.61], [0.01, 4.21, 6.65], [0.0, 4.2, 9.43], [-2.1, 2.1, 9.38], [-2.1, 2.1, 12.54], [0.0, 4.2, 12.54], [-0.0, 4.2, 15.51], [-2.1, 2.1, 15.51], [2.1, 6.3, 18.48], [-0.0, 4.2, 18.48], [-0.0, 4.2, 21.45], [-2.1, 2.1, 21.45], [2.05, 6.3, 24.31], [0.04, 4.27, 24.26], [0.05, 6.26, 27.46], [-2.05, 4.17, 27.84], [-2.46, 2.9, 41.39], [2.58, 5.42, 39.53], [-2.47, 2.9, 37.58], [2.58, 5.43, 35.62], [-2.47, 2.9, 33.69], [2.55, 5.44, 31.74], [-2.46, 2.89, 29.78], [0.06, 2.06, 41.39], [-3.31, 4.58, 39.53], [0.06, 2.06, 37.58], [-3.31, 4.59, 35.62], [0.06, 2.06, 33.65], [-3.32, 4.55, 31.74], [0.06, 2.06, 29.93], [0.9, 4.58, 41.39], [1.74, 2.9, 39.53], [0.9, 4.58, 37.58], [1.74, 2.9, 35.62], [0.89, 4.59, 33.69], [1.77, 2.89, 31.74], [0.89, 4.57, 29.77], [3.42, 3.74, 41.39], [0.06, 6.26, 39.53], [3.42, 3.74, 37.58], [0.06, 6.27, 35.62], [3.42, 3.74, 33.68], [0.06, 6.26, 31.67], [3.42, 3.75, 29.78], [-1.62, 5.42, 41.39], [-0.78, 3.74, 39.53], [-1.63, 5.42, 37.58], [-0.79, 3.75, 35.62], [-1.62, 5.43, 33.68], [-0.77, 3.77, 31.74], [-1.64, 5.43, 29.78]], "relaxed_positions_A": [[-2.1, 6.31, 6.61], [0.01, 0.01, 6.65], [-4.2, 4.2, 9.43], [-2.1, 6.3, 9.38], [2.1, 2.1, 12.54], [0.0, 0.0, 12.54], [0.0, 0.0, 15.51], [2.1, 2.1, 15.51], [2.1, 2.1, 18.48], [0.0, 0.0, 18.48], [0.0, 0.0, 21.45], [-2.1, 6.3, 21.45], [-2.07, 6.35, 24.29], [-0.02, 8.36, 24.27], [0.03, 2.06, 27.25], [2.16, 4.16, 27.83], [-2.1, 2.1, 6.61], [0.01, 4.21, 6.65], [0.0, 4.2, 9.43], [-2.1, 2.1, 9.38], [-2.1, 2.1, 12.54], [0.0, 4.2, 12.54], [0.0, 4.2, 15.51], [-2.1, 2.1, 15.51], [2.1, 6.3, 18.48], [0.0, 4.2, 18.48], [0.0, 4.2, 21.45], [-2.1, 2.1, 21.45], [2.06, 6.3, 24.29], [0.04, 4.22, 24.27], [0.04, 6.26, 27.47], [-2.06, 4.16, 27.82], [-2.47, 2.9, 41.39], [2.58, 5.42, 39.53], [-2.47, 2.9, 37.58], [2.57, 5.42, 35.62], [-2.47, 2.9, 33.68], [2.55, 5.43, 31.73], [-2.46, 2.88, 29.78], [0.06, 2.06, 41.39], [-3.31, 4.58, 39.53], [0.05, 2.06, 37.58], [-3.31, 4.58, 35.62], [0.05, 2.06, 33.64], [-3.32, 4.56, 31.73], [0.05, 2.06, 29.94], [0.9, 4.58, 41.39], [1.74, 2.9, 39.53], [0.89, 4.58, 37.58], [1.73, 2.9, 35.62], [0.89, 4.58, 33.68], [1.76, 2.89, 31.73], [0.87, 4.58, 29.78], [3.42, 3.74, 41.39], [0.05, 6.26, 39.53], [3.42, 3.74, 37.58], [0.05, 6.26, 35.62], [3.42, 3.74, 33.68], [0.05, 6.26, 31.69], [3.44, 3.75, 29.78], [-1.62, 5.42, 41.39], [-0.79, 3.74, 39.53], [-1.63, 5.42, 37.58], [-0.79, 3.74, 35.62], [-1.63, 5.43, 33.68], [-0.78, 3.77, 31.73], [-1.64, 5.44, 29.78]], "largest_force_eV_per_A": 0.072}, "notes_on_the_results": {"warnings": ["Spin–orbit coupling may close or invert PbS's gap, so its edges may be out by a few tenths of an eV.", "The joined cell has rearranged, moving an atom of S in PbS by 2.1 Å, and another search could end elsewhere.", "The comparison with measurements had no search of the whole zone, and took every spin–orbit shift from r²SCAN, so it doesn't test how the edges of PbS are found here."], "why_null": "Values of electron_barrier_eV, hole_barrier_eV and interface_dipole_eV that aren't known to be sound are left out."}, "run_times": ["structure search with the learned potential PET-MAD and D3 (67 atoms): 98 s on 16 vCPUs (Intel Xeon).", "r²SCAN+rVV10 potentials and edges of a bulk crystal in our DFT code (2 atoms): 5 s on 16 vCPUs (AMD EPYC).", "HSE06 band edges of a bulk crystal in our DFT code (2 atoms): 8 s on 16 vCPUs (AMD EPYC).", "r²SCAN+rVV10 relaxation of a slab in our DFT code, 3 runs (32 to 67 atoms): 20 to 210 s each on 16 vCPUs (AMD EPYC).", "r²SCAN+rVV10 single point of a slab in our DFT code, 3 runs (32 to 67 atoms): 21 to 173 s each on 16 vCPUs (AMD EPYC).", "HSE06 band edges of PbS, at listed points and over the zone, in our DFT code (2 atoms): 9 s on 16 vCPUs (AMD EPYC).", "HSE06 band edges of PbS over the zone, without and with spin–orbit coupling, each started from r²SCAN, in our DFT code (2 atoms): 54 s on 16 vCPUs (Intel Xeon)."]}